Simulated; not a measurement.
{"property": "how strain changes a point defect's energies", "host": "SiGe ordered as zinc blende", "formula": "SiGe", "defect": "an interstitial Si", "symbol": "Si_i", "method": "Plane-wave PAW DFT, in a supercell of 256 sites with one k-point away from Γ, Gaussian smearing of 0.01 eV and no symmetry, at 0 K and without vibrations, dispersion or spin–orbit coupling. Each charge starts from its own lowest site, structure and spin, which a search of many sites, rebonded shapes and random moves had found in r²SCAN and HSE06, without strain. HSE06 relaxed the atoms to 0.005 eV/Å without strain, and to 0.01 at each strain of the series. DD-r²SCAN and r²SCAN each moved the atoms again, without strain. Each method has its own lattice and elastic constants, and its cutoff's middle is 390 eV in HSE06, 450 eV in DD-r²SCAN and 450 eV in r²SCAN. DD-r²SCAN is a dielectric-dependent global hybrid on r²SCAN, whose 7.7% of exact exchange is the inverse of r²SCAN's optical permittivity. G₀W₀ gives only the slope of the host's gap, on r²SCAN's orbitals and lattice and among 6×6×6 k-points. Each relaxed cell was searched for lower electronic states. A strained one starts from the unstrained structure and magnetic order, so another form may come lower under strain. Dipoles come from the stress less the perfect supercell's, averaged over the defect's own symmetry. Charged formation energies have Kumagai and Oba's correction, with r²SCAN's static permittivity and its slope in the strain. Their dipoles take the band edge's own slope, in place of the program's estimated offset.", "known_error": "Against measurements, and as a share of their mean size, HSE06 missed the volumes of 12 dopants in Si, Ge, GaAs and diamond by 20% on average, the pressure shifts of 16 levels in Si, Ge, GaAs and InP by 19%, and the traceless dipoles of 6 defects in Si and diamond by 26%, with every clear sign right. Most of those levels' shifts are largely the band's own. No other host was checked, and so no oxide or nitride.", "definitions": "Strain and stress are positive in tension. The conventional cell's a lies along x and its b in the plane of x and y, and tensors are listed as xx, yy, zz, yz, xz and xy. The elastic dipole is minus the formation energy's slope in the strain, with the atoms' chemical potentials fixed. The relaxation volume is that energy's slope in the pressure, where 1 Å³ is 6.24 meV/GPa. It's the crystal's change of volume at a fixed number of sites. An atom's listed neighbours are only its nearest, and may leave out bonds that are over about a tenth longer. A charged defect's values depend on where its electrons go, and have the Fermi level tied to the valence band's top unless they name the conduction band. Where a strain splits either edge, dipoles and slopes take its mean, while the series takes the highest valence state and the lowest conduction one. Under biaxial strain the crystal is a film on the named plane with a free face, and under uniaxial stress a bar along the named direction with free sides, both by linear elasticity. Slopes are for the printed orientation under each equivalent plane or direction. The series takes at each sign the one that lowers the energy most, as if the defect could turn. Each charge is oriented and turned by itself, so the difference of two charges' printed slopes needn't be a level's.", "notes": ["By the search it can also take the charge -1, at which it wasn't strained."], "host_crystal": {"space_group": "F-43m", "a_b_c_Å": {"HSE06": [5.551, 5.551, 5.551], "DD-r²SCAN": [5.539, 5.539, 5.539], "r²SCAN": [5.547, 5.547, 5.547]}, "volume_per_atom_Å3": {"HSE06": 21.38, "DD-r²SCAN": 21.24, "r²SCAN": 21.33}, "bulk_modulus_GPa": {"HSE06": 85, "DD-r²SCAN": 87, "r²SCAN": 84}, "elastic_constants_in_HSE06_GPa": {"C11": 150, "C12": 53, "C44": 76}, "band_gap_eV": {"HSE06": 1.1, "DD-r²SCAN": 1.08, "r²SCAN": 0.77}, "gap_under_pressure_meV_per_GPa": {"HSE06": -17.6, "DD-r²SCAN": -16.5, "r²SCAN": -17.5, "G₀W₀": -11.4}, "dipole_to_add_per_unit_charge_for_the_conduction_band_in_HSE06_eV": [-1.5, -1.5, -1.5, 0.0, 0.0, 0.0]}, "states": [{"charge": 2, "net_spin_μB": 0, "structure_in_HSE06": {"point_group_within_0.04_Å": "-43m", "in_words": "One Si lies between the sites, with 4 Si at 2.49 Å and 6 Ge at 2.85 Å.", "nearest_atoms_Å": ["Si 0.00 0.00 0.00", "Si -1.44 -1.44 1.44", "Si 1.44 1.44 1.44", "Si 1.44 -1.44 -1.44", "Si -1.44 1.44 -1.44", "Ge 0.00 0.00 -2.85", "Ge 0.00 0.00 2.85", "Ge -2.85 0.00 0.00", "Ge 0.00 -2.85 0.00", "Ge 2.85 0.00 0.00", "Ge 0.00 2.85 0.00"]}, "Bader_charges_and_volumes_in_HSE06": "Si +0.29 e and 15.6 Å³; the perfect host's Ge -0.29 e and 23.2 Å³; the perfect host's Si +0.29 e and 19.6 Å³", "elastic_dipole_eV": {"HSE06": [8.7, 8.7, 8.7, 0.0, 0.0, 0.0], "DD-r²SCAN": [8.7, 8.7, 8.7, 0.0, 0.0, 0.0], "r²SCAN": [8.7, 8.7, 8.7, 0.0, 0.0, 0.0]}, "relaxation_volume_Å3": {"HSE06": 16.3, "DD-r²SCAN": 16.1, "r²SCAN": 16.5}, "relaxation_volume_with_the_Fermi_level_at_the_conduction_band_Å3": {"HSE06": 10.7, "DD-r²SCAN": 10.9, "r²SCAN": 10.9}, "slopes_of_the_formation_energy": {"meV_per_%_of_biaxial_strain": {"(0 0 1), (0 1 0), (1 0 0)": {"HSE06": -112, "DD-r²SCAN": -113, "r²SCAN": -113}}, "meV_per_%_of_strain_under_uniaxial_stress": {"[1 1 0], [1 -1 0], [1 0 -1], [0 1 1], [0 1 -1], [1 0 1]": {"HSE06": -54, "DD-r²SCAN": -55, "r²SCAN": -55}}}}, {"charge": 0, "net_spin_μB": 0, "structure_in_HSE06": {"point_group_within_0.04_Å": "1", "in_words": "One Si has 4 Si at 2.35 to 2.50 Å and 1 Ge at 2.57 Å, and lies 0.18 Å from a site of Ge, which in the perfect crystal has 4 neighbours at a mean 2.40 Å. One Ge lies between the sites, with 1 Ge at 2.44 Å, 2 Si at 2.49 to 2.57 Å, 1 Ge at 2.62 Å and 3 Si at 2.88 to 2.92 Å. One Si lies between the sites, with 3 Ge at 2.38 to 2.57 Å and 1 Si at 2.50 Å. A site of Si, which in the perfect crystal has 4 neighbours at a mean 2.40 Å, is empty, with 3 Ge at 2.53 to 2.62 Å and 1 Si at 2.58 Å from its middle.", "nearest_atoms_Å": ["Si 1.13 1.08 0.73", "Ge -1.26 0.53 0.01", "Si 0.50 -1.23 0.02", "Si 2.40 2.38 -0.77", "Si 2.43 -0.40 2.01", "Si -0.38 2.40 2.00", "Ge 1.09 -1.84 -2.21", "Ge -1.88 1.13 -2.27", "Ge -1.87 -1.92 0.74", "Si -3.17 -0.33 2.02", "Si -3.25 2.50 -0.83"]}, "Bader_charges_and_volumes_in_HSE06": "Si -0.18 e and 20.4 Å³; Ge -0.04 e and 19.8 Å³; Si +0.02 e and 18.8 Å³", "elastic_dipole_eV": {"HSE06": [8.8, 8.7, 6.3, -0.3, 1.5, -4.9], "DD-r²SCAN": [9.2, 9.0, 6.5, -0.3, 1.5, -5.4], "r²SCAN": [8.9, 8.8, 6.3, -0.3, 1.5, -5.3]}, "relaxation_volume_Å3": {"HSE06": 14.9, "DD-r²SCAN": 15.2, "r²SCAN": 15.2}, "slopes_of_the_formation_energy": {"meV_per_%_of_biaxial_strain": {"(0 0 1)": {"HSE06": -131, "DD-r²SCAN": -136, "r²SCAN": -134}, "(0 1 0)": {"HSE06": -89, "DD-r²SCAN": -93, "r²SCAN": -90}, "(1 0 0)": {"HSE06": -87, "DD-r²SCAN": -91, "r²SCAN": -88}}, "meV_per_%_of_strain_under_uniaxial_stress": {"[1 1 0]": {"HSE06": -12, "DD-r²SCAN": -10, "r²SCAN": -10}, "[1 -1 0]": {"HSE06": -114, "DD-r²SCAN": -122, "r²SCAN": -119}, "[1 0 -1]": {"HSE06": -28, "DD-r²SCAN": -30, "r²SCAN": -29}, "[0 1 1]": {"HSE06": -38, "DD-r²SCAN": -41, "r²SCAN": -39}, "[0 1 -1]": {"HSE06": -45, "DD-r²SCAN": -47, "r²SCAN": -46}, "[1 0 1]": {"HSE06": -58, "DD-r²SCAN": -60, "r²SCAN": -59}}}}], "levels": [{"transition": "(+2/0)", "above_the_valence_band_eV": {"HSE06": 0.38, "DD-r²SCAN": 0.37, "r²SCAN": 0.22}, "growth_of_its_distance_from_the_valence_band_meV_per_GPa": {"HSE06": -4, "DD-r²SCAN": -3, "r²SCAN": -4}, "growth_of_its_distance_from_the_conduction_band_meV_per_GPa": {"HSE06": -13, "DD-r²SCAN": -14, "r²SCAN": -14}}], "agreement_of_the_methods": "Each of the defect's volumes and slopes has 3 methods. Of the 16 that aren't close to zero, they agree on every sign, and their range is a median 4% of the largest size. They agree on the order of the charges' volumes.", "series_in_HSE06": {"hydrostatic_pressure": {"volume_change_%": [-1.5, 0.0, 1.5], "pressure_GPa": [1.32, 0.0, -1.23], "band_gap_eV": [1.074, 1.096, 1.118], "charge_+2": {"change_in_formation_energy_meV": [132, 0, -127], "the_same_at_the_conduction_band_meV": [87, 0, -83], "mean_distance_from_Si_to_its_4_nearest_Si_Å": [2.484, 2.492, 2.501]}, "charge_0": {"change_in_formation_energy_meV": [120, 0, -118], "mean_distance_from_Si_to_its_4_nearest_Si_Å": [2.385, 2.395, 2.406], "mean_distance_from_Si_to_its_3_nearest_Ge_Å": [2.474, 2.481, 2.489]}, "(+2/0)_above_the_valence_band_eV": [0.375, 0.381, 0.386]}, "biaxial_strain_on_(0 0 1)_unless_another_is_named": {"strain_%": [-2.0, -1.0, 0.0, 1.0, 2.0], "stress_GPa": [-3.53, -1.71, 0.0, 1.6, 3.09], "volume_change_per_unit_strain": 1.29, "band_gap_eV": [0.855, 0.977, 1.096, 0.923, 0.755], "rise_of_the_valence_top_beyond_its_mean_slope_meV": [99, 47, 0, 88, 174], "what_spin–orbit_coupling_would_add_to_that_rise_meV": [1, 0, 0, -29, -40], "charge_+2": {"change_in_formation_energy_meV": [417, 206, 0, 64, 122], "the_same_at_the_conduction_band_meV": [-65, -33, 0, -283, -561], "mean_distance_from_Si_to_its_4_nearest_Si_Å": [2.477, 2.485, 2.492, 2.499, 2.507]}, "charge_0": {"plane": ["(1 0 0)", "(1 0 0)", null, "(0 0 1)", "(0 0 1)"], "change_in_formation_energy_meV": [166, 85, 0, -132, -267], "mean_distance_from_Si_to_its_4_nearest_Si_Å": [2.374, 2.385, 2.395, 2.406, 2.416], "mean_distance_from_Si_to_its_3_nearest_Ge_Å": [2.475, 2.478, 2.481, 2.489, 2.497]}, "(+2/0)_above_the_valence_band_eV": [0.255, 0.321, 0.381, 0.283, 0.187]}, "uniaxial_stress_along_[1 1 0]_unless_another_is_named": {"strain_%": [-1.0, 0.0, 1.0], "stress_GPa": [-1.62, 0.0, 1.55], "volume_change_per_unit_strain": 0.62, "band_gap_eV": [0.991, 1.096, 1.006], "rise_of_the_valence_top_beyond_its_mean_slope_meV": [71, 0, 42], "what_spin–orbit_coupling_would_add_to_that_rise_meV": [-24, 0, -8], "charge_+2": {"change_in_formation_energy_meV": [195, 0, 28], "the_same_at_the_conduction_band_meV": [-16, 0, -152], "mean_distance_from_Si_to_its_4_nearest_Si_Å": [2.489, 2.492, 2.496]}, "charge_0": {"direction": ["[1 1 0]", null, "[1 -1 0]"], "change_in_formation_energy_meV": [8, 0, -114], "mean_distance_from_Si_to_its_4_nearest_Si_Å": [2.39, 2.395, 2.4], "mean_distance_from_Si_to_its_3_nearest_Ge_Å": [2.475, 2.481, 2.483]}, "(+2/0)_above_the_valence_band_eV": [0.288, 0.381, 0.31]}}, "run_times": ["HSE06 relaxation and search for lower states of the perfect supercell, in the DFT code (256 atoms): 55 s on one H200.", "HSE06 relaxation and search for lower states, in the DFT code (257 atoms): 65 s on one H200.", "HSE06 relaxations and searches for lower states under strain of the perfect supercell, in the DFT code, 5 runs (256 atoms): 92 to 180 s each on one H200.", "HSE06 relaxations and searches for lower states under strain, in the DFT code, 2 runs (257 atoms): 395 to 396 s each on one H200.", "HSE06 relaxation and search for lower states, in the DFT code (257 atoms): 65 s on one H100.", "DD-r²SCAN relaxation and search for lower states of the perfect supercell, in the DFT code (256 atoms): 74 s on one H200.", "DD-r²SCAN relaxation and search for lower states, in the DFT code, 2 runs (257 atoms): 80 to 85 s each on one H200.", "r²SCAN relaxation and search for lower states of the perfect supercell, in the DFT code (256 atoms): 131 s on 32 vCPUs (AMD EPYC).", "r²SCAN relaxation and search for lower states, in the DFT code, 2 runs (257 atoms): 173 to 265 s each on 32 vCPUs (AMD EPYC, Intel Xeon)."]}